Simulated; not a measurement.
{"formula": "Ra3Mo2O6N2", "space_group": "R-3m", "property": "band gap", "method": {"name": "HSE06, without phonons or spin–orbit coupling, but for the values that name the coupling", "program": "dft"}, "notes": ["The change that spin–orbit coupling makes to the gap is from HSE06 made self-consistent with it.", "Coordinates of k are in the reciprocal axes of the conventional cell.", "The remaining notes are on the crystal's structure and ground state.", "Nearly all the compounds of Ra from which the hull is built are copies of like elements' compounds, so a missing competing phase is likelier than usual."], "values": {"band_gap_eV": 4.4, "gap_type": "indirect", "valence_top_at": "zone-boundary point k = (0, 0.5, 1)", "conduction_bottom_at": "zone-boundary point k = (0.5, 0, 0.5)", "least_direct_gap_eV": 4.54, "least_direct_gap_at": "zone-boundary point k = (0.5, 0, 0.5)", "band_gap_with_spin_orbit_eV": 4.38, "least_direct_gap_with_spin_orbit_eV": 4.54}, "structure": {"cell": {"a": 6.094, "c": 22.019}, "sites": [["Ra", "3a", 0, 0, 0], ["Ra", "6c", 0, 0, 0.2032], ["Mo", "6c", 0, 0, 0.4076], ["O", "18h", 0.1638, 0.8362, 0.565], ["N", "6c", 0, 0, 0.3293]], "relaxed_in": "r²SCAN", "starting_structure": "a guess, made by putting other elements into another crystal's structure, with its cell estimated from like compounds, by learned potentials and a fit to DFT's volumes"}, "ground_state": {"method": "r²SCAN", "program": "dft", "energy_above_hull_meV_per_atom": 0, "band_gap_eV": 3.5, "band_gap_with_spin_orbit_eV": 3.49, "magnetic_order": "none"}, "notes_on_the_results": {"on_the_method": {"known_error": "In our tests on 35 oxides of early transition metals to which it gave over 4 eV, HSE06's gap was always wider than the measured one, mostly an edge of absorption, by 1.0 eV on average."}}, "run_times": {"this_property": ["HSE06 single point with band energies, 2 runs (13 atoms, 25 k-points): 26 s (bands at 3 k-points) and 33 s (bands at 4 k-points) on 16 vCPUs (Intel Xeon).", "HSE06+SOC single point with band energies (13 atoms, 25 k-points, bands at 3 k-points): 9.5 min on 32 vCPUs (Intel Xeon).", "Together these used 5.3 vCPU-hours."]}}